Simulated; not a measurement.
{"formula": "NaSr3OsO6", "space_group": "R-3c", "property": "a calculation that gave no result", "of": {"calculation": "magnetocrystalline anisotropy", "settings": {"functional": "r2SCAN", "self-consistent": false}}, "method": {"name": "magnetocrystalline anisotropy, for the crystal as relaxed in r²SCAN", "program": "dft"}, "notes": ["The remaining notes are on the crystal's structure and ground state.", "With spin–orbit coupling a gap in r²SCAN is usually too narrow, so it needn't be nearer the real one than the gap without.", "The magnetic orders were compared without spin–orbit coupling, which is strong on Os, and can change which is lowest.", "r²SCAN can choose the wrong magnetic order, or give one to a crystal that really has none."], "caution": "The crystal's structure or ground state is in some doubt; see the notes after the results.", "structure": {"cell": {"a": 9.663, "c": 11.538}, "sites": [["Na", "6a", 0, 0, 0.25], ["Sr", "18e", 0.3564, 0, 0.25], ["Os", "6b", 0, 0, 0], ["O", "36f", 0.023, 0.1776, 0.4003]], "relaxed_in": "r²SCAN", "starting_structure": "a guess, made by putting other elements into another crystal's structure, and relaxing or resizing it with learned potentials"}, "ground_state": {"method": "r²SCAN", "program": "dft", "energy_above_hull_meV_per_atom": 0, "magnetic_order": "antiferromagnetic"}, "notes_on_the_results": {"notes": ["The anisotropy is not settled, since the spins' response to spin–orbit coupling could not be solved in second variation. Self-consistent runs, which don't need that response, weren't made.", "The remaining notes are on the crystal's structure and ground state.", "Without a U, the gap in r²SCAN of a compound with moments on an open d shell can be several times too narrow."]}, "run_times": {"this_calculation": ["r²SCAN single point with force-theorem magnetic anisotropy, stopped by an error (22 atoms, 32 k-points, spin-polarised): 23 s on 16 vCPUs (Intel Xeon).", "r²SCAN single point (22 atoms, 32 k-points, spin-polarised): 46 s on 4 vCPUs (Intel Xeon).", "pymatgen, Ewald sums of magnetic dipoles: 2 s on 4 vCPUs (AMD EPYC).", "Together these used 9.3 vCPU-minutes."]}}